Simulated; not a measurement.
{"reaction": "CuI + Al(C2H5)3 → Cu(C2H5) + Al(C2H5)2I", "what": "Exchange of ligands in the gas: I on Cu changes places with C2H5 on the Al of Al(C2H5)3.", "about": "One reaction of two uncharged molecules in the gas. The first is a precursor for atomic layer or chemical vapour deposition, a fragment of one or the product of its earlier exchanges, and the other a co-reactant, etchant, by-product or radical that it may meet. Such reactions run where doses overlap, and are only analogues of those on a surface. The reaction was listed by rule, so the same pair may react faster in another way, and its molecules may never have been made. Each is taken as a monomer, though some, such as BH3 and many of Al's, dimerise. Formulas show which atoms are joined, and no multiple bonds.", "method": {"program": "PySCF 2.15.1, in Gaussian basis sets with density fitting. Elements beyond Kr have scalar-relativistic core potentials, and lighter ones no relativity.", "search": "The learned potential OrbMol-v2 searched each molecule's shapes, conformers and spins. It sought the path from random guesses with the bonds half made, and by drawing the free molecules together, and followed each saddle down on both sides. Isomers of one complex are taken to interconvert freely.", "structures": "The lowest few forms of each molecule and the lowest path's saddles were relaxed in ωB97X-D3(BJ), in def2-TZVP with def2-SVP on C and H. So were that path's intermediates, and the reactants' complex and the deepest one where the potential binds them by over 34 kJ/mol, in one whole spin. That functional also gave the harmonic vibrations (by finite differences), the dipoles, the Mayer bond orders and the Hirshfeld charges, whose free atoms are spherical, spin-restricted Hartree–Fock ones.", "energies": "Single points on those structures in def2-TZVPD, with no counterpoise correction. ωB97M-V is the main method, and each molecule has the spin that is lowest in it. Open shells are unrestricted, and so is a singlet saddle, pair's complex or molecule with a partly filled d shell, where ωB97X-D3(BJ) finds that lower. Those states were tested for stability only in that functional, from which the others start. The d⁰ molecules of Cr, Ru and Os were tested too, unless a doubt says otherwise, but are taken as open shells only where all four functionals prefer that by 8 kJ/mol or more, since exact exchange favours it. Other singlet molecules are restricted and untested. r²SCAN has no exact exchange, and usually puts barriers too low. Spin–orbit coupling is left out, but for the levels of free O, OH and halogen atoms, which are from separate first-order PBE0 runs in our DFT code.", "CCSD(T)": "On restricted Hartree–Fock orbitals with a frozen core, in def2-TZVPP, plus MP2's change on going to def2-QZVPP. It isn't extrapolated to a complete basis. Transition metals' outer s and p shells, and the d shells of Ga to Br and In to I, are correlated in these valence bases with no counterpoise correction, which overbinds their saddles and complexes (by up to 26 kJ/mol, or 39%, in a few tests in MP2).", "thermal_terms": "Ideal gases at 1 bar, of rigid rotors with unscaled harmonic vibrations, each in one conformer. The entropy of modes under about 100 cm⁻¹ is damped by Grimme's formula. All the methods share these terms.", "rates": "Transition-state theory from the free reactants over each saddle, with Eckart's tunnelling. That is in series with their meeting, as hard spheres 5 Å across, and with the products' parting, by detailed balance with such a meeting (or for a single product, with its falling apart at kT/h). They're forward rates, in the limit of high pressure, with any complex in a steady state. An error of 10 kJ/mol changes one eightfold at 300 °C. The shared entropies' error can be tenfold too, and isn't in the spread."}, "known_errors": ["Against measurements on small molecules, ωB97M-V missed three of our five marks. Its reaction enthalpies are off by 7 kJ/mol on average (8%) in 27 cases with no transition metal, which passed, and by 20 (24%) in 14 with one, which missed. Its 16 rates of abstraction are off threefold on average, which passed. Its 12 other rates are off twentyfold, and their changes between like cases by 106%, which missed. The worst are its only two of transition metals: Ti(NMe2)4 with NH3 is ten million times too slow, for no known reason, and Fe(CO)4 with H2, which changes spin, 20,000 times too fast. Its 20 activation energies are off by 7 kJ/mol (42%), which missed. In that order CCSD(T), which lacks that Ti case, is off by 6%, 16%, elevenfold, eightfold and 21%. Four more cases have no calculated rate. Nearly all the rates are of silanes and germanes, and none is of Mo, W, Ru, Rh or Ir, nor of an exchange between centres, a silylation, an addition to an oxo or a transfer of O.", "In 47 random cases with a rate, most of them small, a separate search from other random starts gave one over ten times higher in 1 (2%), by 300,000 times, and over ten times lower in 2.", "DFT refines only the potential's lowest saddle for a stage, unless that fails. "], "molecules": {"CuI": {"spin": "singlet", "reacting_bonds": ["Cu–I 2.37 Å, order 1.04"], "charges_e": ["Cu +0.36"], "dipole_D": 5.15, "symmetry_number": 1}, "Al(C2H5)3": {"spin": "singlet", "reacting_bonds": ["Al–C 1.96 Å, order 1.03"], "charges_e": ["Al +0.57"], "dipole_D": 0.0, "symmetry_number": 3}, "Cu(C2H5)": {"spin": "singlet", "reacting_bonds": ["Cu–C 1.92 Å, order 1.09"], "charges_e": ["Cu +0.26"], "dipole_D": 2.28, "symmetry_number": 1}, "Al(C2H5)2I": {"spin": "singlet", "reacting_bonds": ["Al–I 2.47 Å, order 1.15"], "charges_e": ["Al +0.51"], "dipole_D": 2.23, "symmetry_number": 2}}, "reaction_enthalpy_at_298_K_kJ_mol": {"ωB97M-V": 25.5, "PW6B95-D3(BJ)": 17.7, "PBE0-D3(BJ)": 16.8, "r²SCAN-D4": 0.7, "CCSD(T)": 12.0, "range": "24.8 kJ/mol, 171% of their mean size", "signs": "too near zero to tell"}, "of_which_zero_point_kJ_mol": 1.4, "reaction_entropy_at_298_K_J_mol_K": 12.0, "ωB97M-V_reaction_free_energy_at_1_bar_kJ_mol": {"100 °C": 20.6, "200 °C": 18.9, "300 °C": 17.2, "400 °C": 15.5}, "paths": [{"whole_spin": "singlet", "tries": 100, "path": "The lowest found. A lower one may exist.", "stages": [{"no_barrier": "On the potential the free reactants can fall together into an intermediate with both the old and the new bonds with no barrier. ωB97X-D3(BJ) single points at 17 places on that approach, from +3 to -177 kJ/mol over those molecules in their lowest spins, show none over 4 kJ/mol, though one between two of them wouldn't show, and that functional and basis tend to bind more than ωB97M-V does."}, {"no_barrier": "On the potential the free products can fall together into an intermediate with both the old and the new bonds with no barrier. ωB97X-D3(BJ) single points at 23 places on that approach, from +4 to -210 kJ/mol over those molecules in their lowest spins, show none over 4 kJ/mol, though one between two of them wouldn't show, and that functional and basis tend to bind more than ωB97M-V does."}], "lowest_complexes_found": [{"what": "an intermediate with both the old and the new bonds", "enthalpy_over_the_free_reactants_at_298_K_kJ_mol": {"ωB97M-V": -137.8, "PW6B95-D3(BJ)": -145.1, "PBE0-D3(BJ)": -146.0, "r²SCAN-D4": -162.7, "range": "24.9 kJ/mol, 17% of their mean size", "signs": "agree"}, "entropy_at_298_K_J_mol_K": -166.7, "parting": ["Cu–I 2.44 Å, order 0.81", "Al–C 2.25 Å, order 0.44"], "forming": ["Cu–C 2.02 Å, order 0.65", "Al–I 2.83 Å, order 0.40"], "other_bonds_between_the_two": ["Cu–Al 2.36 Å, order 0.26"], "charge_on_the_first_reactants_atoms_e": 0.16}]}], "rates": {"no_saddle": "The methods enter only by the reaction's free energy, so their agreement says nothing of the rate's error.", "°C": [100, 200, 300, 400], "log10_rate_constant_cm3_per_molecule_and_s": {"ωB97M-V": [-12.4, -11.6, -11.0, -10.7], "PW6B95-D3(BJ)": [-11.4, -10.8, -10.4, -10.1], "PBE0-D3(BJ)": [-11.2, -10.7, -10.3, -10.1], "r²SCAN-D4": [-9.7, -9.6, -9.6, -9.5], "CCSD(T)": [-10.6, -10.2, -10.0, -9.8], "range": [2.7, 2.0, 1.4, 1.2]}, "ωB97M-V_log10_chance_per_collision": [-2.9, -2.1, -1.6, -1.2], "ωB97M-V_limited_at_300_°C_by": "the products' parting, so this is only a ceiling, and the need to line up can make the real rate far lower"}, "doubts": ["Some of these results are doubtful; see the notes after them."], "notes_on_the_results": {"doubts": ["At 100 °C and 1 bar a complex's free energy in ωB97M-V is 75 kJ/mol under both the free reactants' and the products'. So once collisions have cooled it the pair can be held there, and the products may come far more slowly than this rate, which counts only free reactants."]}, "run_times": ["search over shapes, conformers and spins, with the learned potential OrbMol-v2, 4 runs (2 to 22 atoms): 12 to 98 s each on 4 vCPUs (AMD EPYC).", "ωB97X-D3(BJ) relaxations and vibrations, and single points in four functionals, in PySCF, 2 runs (2 to 8 atoms): 67 to 208 s each on 16 vCPUs (AMD EPYC).", "ωB97X-D3(BJ) relaxations and vibrations, and single points in four functionals, in PySCF, 2 runs (16 to 22 atoms): 534 to 856 s each on 8 vCPUs (AMD EPYC).", "search for a reaction's path, with the learned potential OrbMol-v2 (24 atoms): 904 s on 16 vCPUs (AMD EPYC).", "ωB97X-D3(BJ) single points along a path, in PySCF, 2 runs (24 atoms): 805 to 1,207 s each on 8 vCPUs (AMD EPYC).", "ωB97X-D3(BJ) relaxation of a complex, its vibrations, and single points in four functionals, in PySCF, 2 runs (24 atoms): 2,754 to 2,922 s each on 8 vCPUs (AMD EPYC).", "CCSD(T) in a triple-zeta basis, and MP2 in that and a quadruple-zeta one, in PySCF (2 atoms): 81 s on 4 vCPUs (AMD EPYC).", "CCSD(T) in a triple-zeta basis, and MP2 in that and a quadruple-zeta one, in PySCF (22 atoms): 1,993 s on 32 vCPUs (AMD EPYC).", "CCSD(T) in a triple-zeta basis, and MP2 in that and a quadruple-zeta one, in PySCF (8 atoms): 275 s on 8 vCPUs (Intel Xeon).", "CCSD(T) in a triple-zeta basis, and MP2 in that and a quadruple-zeta one, in PySCF (16 atoms): 2,051 s on 16 vCPUs (AMD EPYC)."]}